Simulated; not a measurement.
{"material": "R-3m LaSb₅O₁₂(10-14) on R-3 MgTiO₃(10-14)", "family": "junctions of semiconductors and insulators", "design": {"substrate": "MgTiO3", "film": "LaSb5O12", "fit": 1}, "method": "One abrupt interface between two stoichiometric slabs in vacuum, at 0 K, with the film strained to the substrate. Indices are on the axes of each space group's standard setting. Each crystal was relaxed beforehand in r²SCAN+rVV10 in VASP. The learned potential PET-MAD ranked its faces and endings, and with D3 chose the arrangement, and but for magnetic metals and some other magnets set the film's thinning and inner displacements and each slab's far face, which DFT holds as they are. r²SCAN+rVV10 in our DFT code (PAW, 480 eV, dipole correction) relaxed up to 6 Å on each side of the interface, and the same atoms of each slab alone, for up to three pairs of endings. The values are those of the pair with the highest work of separation less the cost of its two cuts, which is the potential's less what the bare slabs gain in DFT. That pair's bare film is then compared, by its shape, with a table, made once beforehand, of the substrates that this library's calculations relaxed for the same cut of its face. Here the most like of them lies clearly above the lowest in a cell that tiles this one, of those with no more paired anions. So the film is also started from that lowest slab, strained to fit, and relaxed and run in the same way as the search's. It ends 0.08 J/m² lower, so the work of separation, the film's bare levels and the dipole are that film's. The field that carries the film's band edges to the interface in the joined cell is still fitted with the search's own film. Band edges are those of the unstrained bulk crystals in HSE06, plus any spin–orbit shift, lined up by the atoms' potentials in each slab's middle, and followed to the interface along any field there. The spin–orbit shifts of LaSb₅O₁₂ are from r²SCAN in VASP.", "check_against_measurements": {"summary": "The valence offsets were compared with published measurements on 103 pairs, whatever face was measured, and the conduction offsets on 40, many of them derived from measured gaps. They were 0.91 and 0.93 eV off (root mean square). Half of the valence offsets were within 0.38 eV, but 19 missed by over 1 eV, and the worst by 3.9 eV. Sorted afterwards, those with a face that is said to be made neutral by a partly filled plane, or with a warning of a field, did no better than predicting no change, and those with a gap of over 6 eV were about 1.2 eV off. The work and the dipole are unchecked. About a fifth of the library was added after this comparison: most of its magnets, ordered alloys and semimetals, every crystal of over 24 atoms, and those with Pr, Nd or a noble gas.", "properties": {"valence offset": {"bar": "missed, with a mean error in a change of 0.92 eV, against a bar of 0.35 and 1.76 for predicting no change", "least_change_taken_as_resolved": "0.95 eV"}, "conduction offset": {"bar": "missed, with a mean error in a change of 0.70 eV, against a bar of 0.35 and 1.42 for predicting no change", "least_change_taken_as_resolved": "0.95 eV"}}}, "known_limit": "Our DFT code often warns that a k-mesh, which is shifted off Γ, lacks the crystal's symmetry. For 107 bulk crystals with that warning, the HSE06 gaps were within 0.1 eV of VASP's. Its effect on the slabs is untested.", "warnings": ["Nothing tests how far the two crystals would react in time, or whether this interface could be grown. Other faces, endings or oxygen contents can give very different values."], "caution": "Some of these results are doubtful; see the notes after them.", "substrate": {"formula": "MgTiO3", "space_group": "R-3", "lattice_lengths_A": [5.045, 5.045, 13.805], "face": "(10-14)", "cells_in_the_ending": 1, "outer_planes_before_relaxing": "O, O₂ at 0.7 Å, MgTi at 1.1 Å, MgTi at 1.5 Å (the cut goes through a plane of O₂, and leaves it partly filled, with O)", "on_the_relaxed_bare_face": "each element's outermost atom lies at a depth of 0.0 Å for O, 1.0 Å for Ti and 1.1 Å for Mg", "hse06_gap_eV": 5.26, "r2scan_rvv10_gap_without_spin_orbit_coupling_eV": 4.02, "spin_orbit_coupling_included": false, "bare_ionisation_energy_eV": 8.4, "bare_electron_affinity_eV": 3.14}, "film": {"formula": "LaSb5O12", "space_group": "R-3m", "lattice_lengths_A": [7.285, 7.285, 16.403], "face": "(10-14)", "cells_in_the_ending": 1, "outer_planes_before_relaxing": "O, Sb at 0.7 Å, SbO₃ at 1.2 Å, LaSbO₄ at 2.5 Å (the cut goes through a plane of O₃, and leaves it partly filled, with O)", "on_the_relaxed_bare_face": "each element's outermost atom lies at a depth of 0.0 Å for O, 0.5 Å for Sb and 2.0 Å for La", "note": "The lattice lengths are the unstrained crystal's, and the bare levels the strained film's.", "hse06_gap_eV": 4.7, "r2scan_rvv10_gap_without_spin_orbit_coupling_eV": 3.91, "spin_orbit_coupling_included": true, "bare_ionisation_energy_eV": 8.46, "bare_electron_affinity_eV": 3.76}, "fit": "1 cell of LaSb₅O₁₂(10-14) on 2 of MgTiO₃(10-14), with [1-210] along [20-2-1], in 74.9 Å² and 248 atoms; the film is strained by +1.9% and +0.6% in the plane and −0.8% along its normal", "values": {"valence_offset_eV": 1.17, "conduction_offset_eV": 0.62, "work_of_separation_J_per_m2": 0.89, "shortest_distance_across_A": 1.93, "interface_dipole_eV": 1.23, "alignment": "staggered (type II), with the lower conduction edge in MgTiO₃ and the higher valence edge in LaSb₅O₁₂"}, "standard_errors": {}, "definitions": {"valence_offset_eV": "The film's valence edge less the substrate's.", "conduction_offset_eV": "The film's conduction edge less the substrate's.", "work_of_separation_J_per_m2": "The energy to part the interface into two relaxed slabs, with the film still strained.", "shortest_distance_across_A": "The shortest distance between an atom of the substrate and one of the film.", "interface_dipole_eV": "How far joining raises the film's levels against the substrate's, from where a common vacuum level puts them."}, "search": ["the learned potential PET-MAD, with D3's dispersion, relaxed 32 placings, and has a work of separation of 1.04 J/m² for this one, against its own bare slabs", "MgTiO₃ ends, before relaxing and in one cell of its face, in O, O₂ at 0.7 Å, MgTi at 1.1 Å, MgTi at 1.5 Å (the cut goes through a plane of O₂, and leaves it partly filled, with O)", "LaSb₅O₁₂ ends, before relaxing and in one cell of its face, in O, Sb at 0.7 Å, SbO₃ at 1.2 Å, LaSbO₄ at 2.5 Å (the cut goes through a plane of O₃, and leaves it partly filled, with O)"], "other_endings": [], "bonding": "shortest distance across 1.93 Å (O–Mg, the film's atom first); contacts within 1.17 times their covalent radii and 0.7 Å of both atoms' shortest: O–Mg 4.0 per nm² at 1.93–2.36 Å, Sb–O 2.7 per nm² at 2.04–2.23 Å, Sb–Mg 1.3 per nm² at 2.76 Å", "structure": {"cell_A": [[0.0, 7.423, 0.0], [-10.089, 0.0, 0.0], [0.0, 0.0, 53.76]], "symbols": "O O O Mg Ti Ti Mg O O O O O O Mg Ti Ti Mg O O O O O O Mg Ti Ti Mg O O O O O O Mg Ti Ti Mg O O O O O O Mg Ti Ti Mg O O O O O O Mg Ti Ti Mg O O O O O O Mg Ti Ti Mg O O O O O O Mg Ti Ti Mg O O O O O O Mg Ti Ti Mg O O O O O O Mg Ti Ti Mg O O O O O O Mg Ti Ti Mg O O O O O O Mg Ti Ti Mg O O O O O O Mg Ti Ti Mg O O O O O O Mg Ti Ti Mg O O O O Sb Sb O O O O O La Sb O O O O O O Sb Sb Sb Sb O O O O O O La Sb O O O O O O Sb Sb Sb Sb O O O O O O La Sb O O O O O O Sb Sb Sb Sb O O O O O O La Sb O O O O O O Sb Sb Sb Sb O O O O O O La Sb O O O O O O Sb Sb Sb Sb O O O O O O La Sb O O O O O Sb Sb O", "substrate_atoms": 140, "positions_from_the_learned_potential_A": [[-3.53, 0.13, 6.57], [-4.42, 4.9, 7.25], [-0.81, 1.17, 7.22], [-4.96, 2.91, 7.69], [-9.93, 6.67, 7.55], [-2.44, 0.72, 7.87], [-2.63, 4.56, 8.13], [-1.66, 6.3, 8.19], [-3.11, 2.53, 8.24], [-4.04, 7.2, 9.07], [-0.99, 3.64, 9.21], [-1.81, 0.96, 9.95], [-3.36, 4.57, 10.02], [-2.5, 6.42, 10.26], [-2.5, 2.63, 10.26], [-5.04, 4.19, 10.71], [-10.08, 0.45, 10.71], [-4.19, 2.29, 10.97], [-0.7, 5.88, 11.03], [-1.53, 3.23, 11.75], [-3.51, 7.03, 11.93], [-4.35, 4.38, 12.66], [-0.84, 0.55, 12.68], [-5.04, 2.38, 12.98], [-0.0, 6.08, 12.99], [-2.52, 0.18, 13.41], [-2.52, 3.89, 13.42], [-1.68, 5.71, 13.72], [-3.22, 1.89, 13.73], [-4.06, 6.66, 14.47], [-0.98, 3.03, 14.64], [-1.83, 0.38, 15.37], [-3.36, 3.98, 15.38], [-2.52, 5.8, 15.69], [-2.52, 2.09, 15.69], [-5.04, 3.61, 16.12], [-0.0, 7.31, 16.12], [-4.2, 1.72, 16.43], [-0.7, 5.31, 16.44], [-1.54, 2.67, 17.17], [-3.51, 6.46, 17.34], [-4.35, 3.81, 18.08], [-0.84, 7.4, 18.09], [-5.04, 1.81, 18.39], [-0.0, 5.51, 18.4], [-2.52, 7.04, 18.82], [-2.52, 3.32, 18.83], [-1.68, 5.15, 19.14], [-3.22, 1.32, 19.15], [-4.08, 6.09, 19.88], [-1.0, 2.49, 20.04], [-1.86, 7.23, 20.76], [-3.4, 3.39, 20.82], [-2.54, 5.22, 21.07], [-2.57, 1.51, 21.09], [-5.06, 3.04, 21.6], [-0.03, 6.68, 21.48], [-4.22, 1.13, 21.84], [-0.72, 4.73, 21.84], [-1.53, 2.1, 22.53], [-3.56, 5.81, 22.71], [-4.34, 3.17, 23.63], [-0.92, 6.73, 23.39], [-5.08, 1.21, 23.85], [-0.09, 5.0, 23.89], [-2.66, 6.4, 24.16], [-2.33, 2.64, 24.24], [-1.64, 4.55, 24.7], [-3.26, 0.66, 24.42], [-3.97, 5.52, 25.24], [-8.58, 0.13, 6.57], [-9.47, 4.9, 7.25], [-5.86, 1.17, 7.22], [-10.0, 2.91, 7.69], [-4.89, 6.67, 7.55], [-7.49, 0.72, 7.87], [-7.67, 4.56, 8.13], [-6.7, 6.3, 8.19], [-8.16, 2.53, 8.24], [-9.09, 7.2, 9.07], [-6.03, 3.64, 9.21], [-6.85, 0.96, 9.95], [-8.41, 4.57, 10.02], [-7.55, 6.42, 10.26], [-7.55, 2.63, 10.26], [-10.09, 4.19, 10.71], [-5.03, 0.45, 10.71], [-9.24, 2.29, 10.97], [-5.74, 5.88, 11.03], [-6.57, 3.23, 11.75], [-8.55, 7.03, 11.93], [-9.39, 4.38, 12.66], [-5.89, 0.55, 12.68], [-10.09, 2.38, 12.98], [-5.04, 6.08, 12.99], [-7.57, 0.18, 13.41], [-7.57, 3.89, 13.42], [-6.73, 5.71, 13.72], [-8.26, 1.89, 13.73], [-9.11, 6.66, 14.47], [-6.03, 3.03, 14.64], [-6.87, 0.38, 15.37], [-8.41, 3.98, 15.38], [-7.57, 5.8, 15.69], [-7.57, 2.09, 15.69], [-10.09, 3.61, 16.12], [-5.04, 7.31, 16.12], [-9.25, 1.72, 16.43], [-5.74, 5.31, 16.44], [-6.58, 2.67, 17.17], [-8.55, 6.46, 17.34], [-9.39, 3.81, 18.08], [-5.89, 7.4, 18.09], [-10.09, 1.81, 18.39], [-5.04, 5.51, 18.4], [-7.57, 7.04, 18.82], [-7.57, 3.32, 18.83], [-6.73, 5.15, 19.14], [-8.26, 1.32, 19.15], [-9.09, 6.07, 19.87], [-6.03, 2.46, 20.1], [-6.87, 7.24, 20.8], [-8.4, 3.4, 20.8], [-7.55, 5.22, 21.09], [-7.55, 1.52, 21.15], [-0.01, 3.08, 21.5], [-5.07, 6.7, 21.58], [-9.27, 1.12, 21.73], [-5.76, 4.71, 21.92], [-6.61, 2.09, 22.69], [-8.51, 5.85, 22.76], [-9.44, 3.29, 23.51], [-5.9, 6.82, 23.62], [-0.02, 1.15, 23.51], [-5.05, 4.89, 23.96], [-7.59, 6.33, 24.22], [-7.72, 2.8, 24.42], [-6.78, 4.6, 24.64], [-8.31, 0.73, 24.38], [-9.3, 5.95, 25.31], [-8.88, 6.02, 47.19], [-8.36, 4.11, 46.9], [-4.04, 5.48, 46.2], [-2.12, 5.46, 46.28], [-9.95, 3.81, 45.85], [-9.6, 6.63, 46.09], [-4.21, 4.0, 44.93], [-4.16, 7.02, 44.96], [-5.81, 1.62, 44.71], [-0.65, 5.4, 44.99], [-7.07, 7.22, 44.91], [-7.15, 4.19, 45.32], [-3.18, 1.79, 43.94], [-1.4, 6.86, 43.82], [-1.45, 4.11, 43.69], [-9.28, 5.47, 43.6], [-7.29, 5.62, 43.81], [-3.22, 7.36, 43.22], [-3.29, 3.63, 43.2], [-9.36, 1.78, 42.83], [-7.36, 1.84, 42.84], [-5.1, 0.41, 42.64], [-5.14, 3.15, 42.66], [-3.42, 5.51, 42.5], [-9.43, 0.3, 41.52], [-9.47, 3.24, 41.49], [-0.84, 5.48, 41.53], [-5.91, 1.79, 41.45], [-2.44, 3.26, 41.44], [-2.37, 0.33, 41.48], [-8.43, 5.49, 40.5], [-6.72, 3.16, 40.31], [-6.71, 0.39, 40.31], [-4.49, 1.79, 40.1], [-2.5, 1.79, 40.11], [-8.57, 3.64, 39.77], [-8.57, 7.35, 39.77], [-4.54, 5.49, 39.43], [-2.55, 5.48, 39.44], [-0.32, 4.11, 39.23], [-0.33, 6.88, 39.23], [-8.71, 1.78, 39.05], [-4.65, 4.02, 38.1], [-4.67, 6.96, 38.1], [-6.18, 1.78, 38.07], [-1.14, 5.49, 38.07], [-7.71, 6.96, 38.03], [-7.7, 4.03, 38.03], [-3.66, 1.78, 37.09], [-1.95, 6.87, 36.9], [-1.94, 4.1, 36.9], [-9.81, 5.5, 36.69], [-7.82, 5.5, 36.7], [-3.8, 7.35, 36.36], [-3.8, 3.64, 36.36], [-9.86, 1.78, 36.02], [-7.87, 1.77, 36.03], [-5.64, 0.4, 35.82], [-5.65, 3.17, 35.82], [-3.94, 5.49, 35.64], [-9.97, 0.31, 34.69], [-9.99, 3.25, 34.69], [-1.41, 5.49, 34.66], [-6.46, 1.78, 34.66], [-2.95, 3.25, 34.62], [-2.93, 0.31, 34.62], [-8.98, 5.49, 33.67], [-7.27, 3.16, 33.49], [-7.26, 0.39, 33.49], [-5.04, 1.79, 33.28], [-3.05, 1.79, 33.29], [-9.12, 3.64, 32.95], [-9.12, 7.35, 32.95], [-5.09, 5.49, 32.61], [-3.1, 5.48, 32.62], [-0.87, 4.11, 32.41], [-0.88, 6.88, 32.41], [-9.26, 1.78, 32.23], [-5.3, 4.04, 31.24], [-5.14, 6.98, 31.3], [-6.74, 1.75, 31.18], [-1.68, 5.5, 31.25], [-8.24, 6.95, 31.21], [-8.26, 4.0, 31.2], [-4.18, 1.82, 30.26], [-2.41, 6.9, 30.08], [-2.51, 4.13, 30.11], [-0.24, 5.47, 29.87], [-8.34, 5.48, 29.89], [-4.24, 7.35, 29.55], [-4.39, 3.68, 29.54], [-0.24, 1.75, 29.14], [-8.32, 1.73, 29.11], [-6.07, 0.41, 29.02], [-6.16, 3.13, 28.8], [-4.43, 5.53, 28.84], [-0.25, 0.2, 27.76], [-0.56, 3.25, 27.94], [-1.74, 5.13, 27.89], [-6.89, 1.61, 27.68], [-3.48, 3.35, 27.86], [-3.37, 0.32, 27.8], [-8.22, 2.37, 26.41], [-7.62, 7.33, 26.91], [-5.47, 1.7, 26.23], [-3.49, 1.83, 26.61], [-9.29, 0.59, 26.16], [-0.72, 1.38, 25.29]], "relaxed_positions_A": [[-3.53, 0.13, 6.57], [-4.42, 4.9, 7.25], [-0.81, 1.17, 7.22], [-4.96, 2.91, 7.69], [-9.93, 6.67, 7.55], [-2.44, 0.72, 7.87], [-2.63, 4.56, 8.13], [-1.66, 6.3, 8.19], [-3.11, 2.53, 8.24], [-4.04, 7.2, 9.07], [-0.99, 3.64, 9.21], [-1.81, 0.96, 9.95], [-3.36, 4.57, 10.02], [-2.5, 6.42, 10.26], [-2.5, 2.63, 10.26], [-5.04, 4.19, 10.71], [-10.08, 0.45, 10.71], [-4.19, 2.29, 10.97], [-0.7, 5.88, 11.03], [-1.53, 3.23, 11.75], [-3.51, 7.03, 11.93], [-4.35, 4.38, 12.66], [-0.84, 0.55, 12.68], [-5.04, 2.38, 12.98], [0.0, 6.08, 12.99], [-2.52, 0.18, 13.41], [-2.52, 3.89, 13.42], [-1.68, 5.71, 13.72], [-3.22, 1.89, 13.73], [-4.06, 6.66, 14.47], [-0.98, 3.03, 14.64], [-1.83, 0.38, 15.37], [-3.36, 3.98, 15.38], [-2.52, 5.8, 15.69], [-2.52, 2.09, 15.69], [-5.04, 3.61, 16.12], [0.0, 7.31, 16.12], [-4.2, 1.72, 16.43], [-0.7, 5.31, 16.44], [-1.54, 2.67, 17.17], [-3.51, 6.46, 17.34], [-4.35, 3.81, 18.08], [-0.84, 7.4, 18.09], [-5.04, 1.81, 18.39], [0.0, 5.51, 18.4], [-2.52, 7.04, 18.82], [-2.52, 3.32, 18.83], [-1.68, 5.15, 19.14], [-3.22, 1.32, 19.15], [-4.08, 6.09, 19.88], [-1.0, 2.49, 20.04], [-1.85, 7.24, 20.77], [-3.4, 3.4, 20.82], [-2.55, 5.22, 21.08], [-2.56, 1.51, 21.09], [-5.06, 3.04, 21.6], [-0.03, 6.69, 21.48], [-4.22, 1.14, 21.84], [-0.73, 4.74, 21.86], [-1.54, 2.1, 22.54], [-3.57, 5.82, 22.72], [-4.35, 3.18, 23.62], [-0.92, 6.74, 23.39], [-5.09, 1.22, 23.84], [-0.09, 5.01, 23.91], [-2.66, 6.42, 24.16], [-2.36, 2.68, 24.24], [-1.63, 4.57, 24.74], [-3.28, 0.66, 24.43], [-3.97, 5.52, 25.24], [-8.58, 0.13, 6.57], [-9.47, 4.9, 7.25], [-5.86, 1.17, 7.22], [-10.0, 2.91, 7.69], [-4.89, 6.67, 7.55], [-7.49, 0.72, 7.87], [-7.67, 4.56, 8.13], [-6.7, 6.3, 8.19], [-8.16, 2.53, 8.24], [-9.09, 7.2, 9.07], [-6.03, 3.64, 9.21], [-6.85, 0.96, 9.95], [-8.41, 4.57, 10.02], [-7.55, 6.42, 10.26], [-7.55, 2.63, 10.26], [-10.09, 4.19, 10.71], [-5.03, 0.45, 10.71], [-9.24, 2.29, 10.97], [-5.74, 5.88, 11.03], [-6.57, 3.23, 11.75], [-8.55, 7.03, 11.93], [-9.39, 4.38, 12.66], [-5.89, 0.55, 12.68], [-10.09, 2.38, 12.98], [-5.04, 6.08, 12.99], [-7.57, 0.18, 13.41], [-7.57, 3.89, 13.42], [-6.73, 5.71, 13.72], [-8.26, 1.89, 13.73], [-9.11, 6.66, 14.47], [-6.03, 3.03, 14.64], [-6.87, 0.38, 15.37], [-8.41, 3.98, 15.38], [-7.57, 5.8, 15.69], [-7.57, 2.09, 15.69], [-10.09, 3.61, 16.12], [-5.04, 7.31, 16.12], [-9.25, 1.72, 16.43], [-5.74, 5.31, 16.44], [-6.58, 2.67, 17.17], [-8.55, 6.46, 17.34], [-9.39, 3.81, 18.08], [-5.89, 7.4, 18.09], [-10.09, 1.81, 18.39], [-5.04, 5.51, 18.4], [-7.57, 7.04, 18.82], [-7.57, 3.32, 18.83], [-6.73, 5.15, 19.14], [-8.26, 1.32, 19.15], [-9.1, 6.07, 19.87], [-6.03, 2.46, 20.11], [-6.87, 7.24, 20.81], [-8.41, 3.41, 20.81], [-7.55, 5.22, 21.1], [-7.55, 1.52, 21.15], [-0.01, 3.08, 21.51], [-5.07, 6.71, 21.57], [-9.27, 1.13, 21.74], [-5.76, 4.72, 21.92], [-6.62, 2.1, 22.68], [-8.51, 5.86, 22.76], [-9.45, 3.3, 23.52], [-5.91, 6.82, 23.61], [-0.03, 1.15, 23.53], [-5.06, 4.91, 23.96], [-7.59, 6.33, 24.23], [-7.73, 2.8, 24.45], [-6.79, 4.61, 24.63], [-8.3, 0.74, 24.4], [-9.3, 5.96, 25.33], [-8.84, 6.02, 47.19], [-8.32, 4.11, 46.9], [-4.01, 5.48, 46.2], [-2.08, 5.45, 46.28], [-9.91, 3.8, 45.85], [-9.56, 6.63, 46.09], [-4.17, 3.99, 44.93], [-4.13, 7.01, 44.95], [-5.77, 1.61, 44.71], [-0.61, 5.39, 44.99], [-7.03, 7.21, 44.91], [-7.11, 4.18, 45.32], [-3.14, 1.78, 43.94], [-1.36, 6.85, 43.81], [-1.41, 4.11, 43.69], [-9.25, 5.47, 43.6], [-7.25, 5.62, 43.81], [-3.19, 7.36, 43.22], [-3.26, 3.62, 43.19], [-9.32, 1.78, 42.82], [-7.32, 1.84, 42.84], [-5.07, 0.41, 42.64], [-5.1, 3.15, 42.65], [-3.39, 5.51, 42.5], [-9.39, 0.3, 41.52], [-9.43, 3.23, 41.49], [-0.8, 5.48, 41.53], [-5.87, 1.78, 41.45], [-2.4, 3.25, 41.44], [-2.33, 0.33, 41.48], [-8.39, 5.49, 40.49], [-6.68, 3.15, 40.31], [-6.67, 0.38, 40.31], [-4.45, 1.79, 40.1], [-2.47, 1.78, 40.11], [-8.53, 3.63, 39.77], [-8.53, 7.34, 39.77], [-4.5, 5.48, 39.43], [-2.52, 5.47, 39.44], [-0.29, 4.11, 39.23], [-0.3, 6.88, 39.23], [-8.67, 1.78, 39.05], [-4.61, 4.01, 38.1], [-4.63, 6.96, 38.1], [-6.14, 1.77, 38.06], [-1.1, 5.49, 38.06], [-7.68, 6.96, 38.03], [-7.66, 4.02, 38.03], [-3.62, 1.78, 37.08], [-1.91, 6.86, 36.9], [-1.91, 4.1, 36.9], [-9.77, 5.5, 36.69], [-7.79, 5.49, 36.7], [-3.76, 7.34, 36.36], [-3.76, 3.63, 36.36], [-9.82, 1.77, 36.02], [-7.84, 1.76, 36.03], [-5.61, 0.4, 35.82], [-5.62, 3.17, 35.82], [-3.9, 5.49, 35.64], [-9.93, 0.3, 34.69], [-9.95, 3.25, 34.68], [-1.37, 5.49, 34.65], [-6.42, 1.78, 34.65], [-2.91, 3.25, 34.62], [-2.89, 0.31, 34.62], [-8.94, 5.49, 33.67], [-7.23, 3.15, 33.49], [-7.22, 0.38, 33.49], [-5.0, 1.79, 33.28], [-3.02, 1.78, 33.29], [-9.08, 3.63, 32.95], [-9.08, 7.34, 32.95], [-5.05, 5.48, 32.61], [-3.07, 5.47, 32.62], [-0.84, 4.11, 32.41], [-0.85, 6.88, 32.41], [-9.22, 1.78, 32.22], [-5.27, 4.04, 31.25], [-5.11, 6.97, 31.3], [-6.71, 1.74, 31.19], [-1.65, 5.49, 31.26], [-8.21, 6.93, 31.21], [-8.23, 4.0, 31.2], [-4.16, 1.81, 30.25], [-2.4, 6.88, 30.08], [-2.5, 4.13, 30.12], [-0.21, 5.46, 29.88], [-8.31, 5.47, 29.89], [-4.23, 7.35, 29.55], [-4.37, 3.68, 29.55], [-0.24, 1.72, 29.17], [-8.32, 1.72, 29.13], [-6.05, 0.41, 29.03], [-6.15, 3.12, 28.81], [-4.43, 5.52, 28.85], [-0.24, 0.18, 27.78], [-0.56, 3.21, 27.97], [-1.7, 5.12, 27.9], [-6.89, 1.61, 27.71], [-3.48, 3.35, 27.86], [-3.37, 0.34, 27.81], [-8.22, 2.37, 26.43], [-7.62, 7.33, 26.93], [-5.47, 1.72, 26.26], [-3.49, 1.84, 26.61], [-9.29, 0.59, 26.18], [-0.72, 1.35, 25.32]], "largest_force_eV_per_A": 0.074}, "notes_on_the_results": {"warnings": ["MgTiO₃'s bare levels, and so the dipole, are those of its partly filled plane, and may be far from a real surface's. So may the line-up, where the crystals hardly bond.", "LaSb₅O₁₂'s bare levels, and so the dipole, are those of its partly filled plane, and may be far from a real surface's. So may the line-up, where the crystals hardly bond.", "Alone, the slab of LaSb₅O₁₂ has rearranged, moving an atom of O by 3.2 Å. Its bare levels are that slab's, and the work is measured against it.", "The joined cell is the search's own, and wasn't started again from the lower bare film, so it may not be the lowest. A lower one would have a higher work, and could have another line-up and dipole.", "The comparison with measurements had each search's own bare slabs and joined cell, so it doesn't test a work that is found this way."]}, "run_times": ["structure search with the learned potential PET-MAD and D3 (248 atoms): 996 s on 16 vCPUs (AMD EPYC).", "r²SCAN+rVV10 potentials and edges of a bulk crystal in our DFT code, 2 runs (10 to 18 atoms): 5 to 7 s each on 16 vCPUs (AMD EPYC).", "HSE06 band edges of a bulk crystal in our DFT code, 2 runs (10 to 18 atoms): 7 to 17 s each on 16 vCPUs (AMD EPYC).", "r²SCAN+rVV10 relaxation of a slab in our DFT code, 3 runs (108 to 248 atoms): 93 to 549 s each on 16 vCPUs (Intel Xeon).", "r²SCAN+rVV10 single point of a slab in our DFT code, 3 runs (108 to 248 atoms): 92 to 348 s each on 16 vCPUs (Intel Xeon).", "r²SCAN+rVV10 relaxation of the film that starts from the table's slab in our DFT code (108 atoms): 224 s on 16 vCPUs (Intel Xeon).", "r²SCAN+rVV10 single point of the film that starts from the table's slab in our DFT code (108 atoms): 124 s on 16 vCPUs (Intel Xeon).", "HSE06 band edges of MgTiO₃, at listed points and over the zone, in our DFT code (10 atoms): 13 s on 16 vCPUs (AMD EPYC).", "HSE06 band edges of LaSb₅O₁₂, at listed points and over the zone, in our DFT code (18 atoms): 48 s on 16 vCPUs (Intel Xeon)."]}